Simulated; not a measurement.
{"formula": "Mg2Pd5Bi", "space_group": "Pbam", "property": "Bader charges", "method": {"name": "r²SCAN, with Bader's analysis of the density", "program": "our DFT code", "known_error": "In our tests on over 100 crystals, our DFT code's and VASP's mean charges of an element differed by 0.01 e in the median, and by about 0.3 e at most, in perchlorates, where our DFT code's match a calculation with all the electrons."}, "notes": ["A Bader charge is not an oxidation state: in a salt it's usually smaller, and in an alloy it also counts how the atoms share the space.", "Our own script averages the atoms' charges, and gives any maximum of the density on a bond between two like atoms of a non-metal or metalloid to those atoms.", "Electrons between the atoms, as in an electride, count as an atom's unless the density has a maximum there.", "The values leave out spin–orbit coupling."], "values": {"mean_charges_e": {"Mg": 1.61, "Pd": -0.69, "Bi": 0.22}, "mean_basin_volumes_Å3": {"Mg": 5.6, "Pd": 19.9, "Bi": 21.3}}, "structure": {"cell": {"a": 5.667, "b": 11.141, "c": 4.182}, "sites": [["Mg", "4g", 0.1842, 0.1433, 0], ["Pd", "2b", 0, 0, 0.5], ["Pd", "4g", 0.2167, 0.3821, 0], ["Pd", "4h", 0.0553, 0.7486, 0.5], ["Bi", "2d", 0, 0.5, 0.5]], "relaxed_in": "r²SCAN", "starting_structure": "a guess, made by putting other elements into another crystal's structure, and relaxing or resizing it with learned potentials"}, "ground_state": {"method": "r²SCAN", "program": "our DFT code", "energy_above_hull_meV_per_atom": 0, "magnetic_order": "none"}, "run_times": {"this_property": ["Our DFT code, r²SCAN single point with Bader charges (16 atoms, 378 k-points): 13 s on 16 vCPUs (AMD EPYC)."]}}